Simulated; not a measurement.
{"formula": "Ba3Y4Te8", "space_group": "C2/m", "property": "Bader charges", "method": {"name": "r²SCAN+rVV10, with Bader's analysis of the density", "program": "our DFT code", "known_error": "In our tests on over 100 crystals, our DFT code's and VASP's mean charges of an element differed by 0.01 e in the median, and by about 0.3 e at most, in perchlorates, where our DFT code's match a calculation with all the electrons."}, "notes": ["Sites are numbered by element in the order of the structure's list, and are given only where an element's atoms differ by 0.05 e or more.", "A Bader charge is not an oxidation state: in a salt it's usually smaller, and in an alloy it also counts how the atoms share the space.", "Our own script averages the atoms' charges, and gives any maximum of the density on a bond between two like atoms of a non-metal or metalloid to those atoms.", "Electrons between the atoms, as in an electride, count as an atom's unless the density has a maximum there.", "The values leave out spin–orbit coupling."], "values": {"mean_charges_e": {"Ba": 1.31, "Y": 1.8, "Te": -1.39}, "charges_of_unlike_sites_e": {"Y1": 1.82, "Y2": 1.84, "Y3": 1.76, "Te1": -1.45, "Te2": -1.37, "Te3": -1.41, "Te4": -1.33}, "mean_basin_volumes_Å3": {"Ba": 26.9, "Y": 18.5, "Te": 49.1}}, "structure": {"cell": {"a": 12.983, "b": 13.027, "c": 9.028, "beta": 133.7}, "sites": [["Ba", "2a", 0, 0, 0], ["Ba", "4e", 0.25, 0.25, 0], ["Y", "2b", 0, 0.5, 0], ["Y", "2d", 0, 0.5, 0.5], ["Y", "4f", 0.25, 0.25, 0.5], ["Te", "4g", 0, 0.2618, 0], ["Te", "4h", 0, 0.2589, 0.5], ["Te", "4i", 0.2662, 0, 0.5222], ["Te", "4i", 0.2771, 0, 0.0265]], "relaxed_in": "r²SCAN+rVV10", "starting_structure": "a guess, made by putting other elements into a known structure and scaling its cell"}, "ground_state": {"method": "r²SCAN+rVV10", "program": "our DFT code", "energy_above_hull_meV_per_atom": 133, "magnetic_order": "none"}, "run_times": {"this_property": ["Our DFT code, r²SCAN+rVV10 single point with Bader charges (15 atoms, 180 k-points): 54 s on 16 vCPUs (Intel Xeon)."]}}